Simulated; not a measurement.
{"material": "F-43m InSb(110) on F-43m HoNiSb(110)", "family": "junctions of semiconductors and insulators", "design": {"substrate": "HoNiSb", "film": "InSb", "fit": 1}, "method": "One abrupt interface between two stoichiometric slabs in vacuum, at 0 K, with the film strained to the substrate. Indices are on the axes of each space group's standard setting. Each crystal was relaxed beforehand in r²SCAN+rVV10 in VASP. The learned potential PET-MAD ranked its faces and endings, and with D3 chose the arrangement, and but for magnetic metals and some other magnets set the film's thinning and inner displacements and each slab's far face, which DFT holds as they are. r²SCAN+rVV10 in our DFT code (PAW, 480 eV, dipole correction) relaxed up to 6 Å on each side of the interface, and the same atoms of each slab alone, for up to three pairs of endings. The values are those of the pair with the highest work of separation less the cost of its two cuts, which is the potential's less what the bare slabs gain in DFT. Band edges are those of the unstrained bulk crystals in HSE06, plus any spin–orbit shift from r²SCAN in VASP, lined up by the atoms' potentials in each slab's middle, and followed to the interface along any field there.", "check_against_measurements": {"summary": "The valence offsets were compared with published measurements on 103 pairs, whatever face was measured, and the conduction offsets on 40, many of them derived from measured gaps. They were 0.91 and 0.93 eV off (root mean square). Half of the valence offsets were within 0.38 eV, but 19 missed by over 1 eV, and the worst by 3.9 eV. Sorted afterwards, those with a face that is said to be made neutral by a partly filled plane, or with a warning of a field, did no better than predicting no change, and those with a gap of over 6 eV were about 1.2 eV off. The work and the dipole are unchecked. About a fifth of the library was added after this comparison: most of its magnets, ordered alloys and semimetals, every crystal of over 24 atoms, and those with Pr, Nd or a noble gas.", "properties": {"valence offset": {"bar": "missed, with a mean error in a change of 0.92 eV, against a bar of 0.35 and 1.76 for predicting no change", "least_change_taken_as_resolved": "0.95 eV"}, "conduction offset": {"bar": "missed, with a mean error in a change of 0.70 eV, against a bar of 0.35 and 1.42 for predicting no change", "least_change_taken_as_resolved": "0.95 eV"}}}, "known_limit": "Where our DFT code holds a lanthanide's 4f shell in the core, it uses pslibrary's PAW files with an added f projector. That projector was set by agreement with VASP, so a repeat in VASP isn't wholly independent. Our DFT code often warns that a k-mesh, which is shifted off Γ, lacks the crystal's symmetry. For 107 bulk crystals with that warning, the HSE06 gaps were within 0.1 eV of VASP's. Its effect on the slabs is untested.", "warnings": ["The 4f electrons of Ho are held in the core, as for a trivalent atom, by pslibrary's PAW files with an added f projector that was set by agreement with VASP.", "Nothing tests how far the two crystals would react in time, or whether this interface could be grown. Other faces, endings or oxygen contents can give very different values."], "caution": "Some of these results are doubtful; see the notes after them.", "substrate": {"formula": "HoNiSb", "space_group": "F-43m", "lattice_lengths_A": [6.273, 6.273, 6.273], "face": "(110)", "cells_in_the_ending": 1, "outer_planes_before_relaxing": "HoNiSb, HoNiSb at 2.2 Å", "on_the_relaxed_bare_face": "each element's outermost atom lies at a depth of 0.0 Å for Sb, 0.1 Å for Ho and 0.3 Å for Ni", "hse06_gap_eV": 0.41, "r2scan_rvv10_gap_without_spin_orbit_coupling_eV": 0.39, "spin_orbit_coupling_included": true, "bare_ionisation_energy_eV": 3.89, "bare_electron_affinity_eV": 3.48}, "film": {"formula": "InSb", "space_group": "F-43m", "lattice_lengths_A": [6.528, 6.528, 6.528], "face": "(110)", "cells_in_the_ending": 1, "outer_planes_before_relaxing": "InSb, InSb at 2.3 Å", "on_the_relaxed_bare_face": "each element's outermost atom lies at a depth of 0.0 Å for Sb and 0.9 Å for In", "note": "The lattice lengths are the unstrained crystal's, and the bare levels the strained film's.", "hse06_gap_eV": 0.09, "r2scan_rvv10_gap_without_spin_orbit_coupling_eV": 0.09, "spin_orbit_coupling_included": true, "bare_ionisation_energy_eV": 4.47, "bare_electron_affinity_eV": 4.38}, "fit": "1 cell of InSb(110) on 1 of HoNiSb(110), with [1-10] along [1-10], in 27.8 Å² and 50 atoms; the film is strained by −3.9% and −3.9% in the plane and +3.3% along its normal", "values": {"valence_offset_eV": -0.3, "conduction_offset_eV": -0.62, "work_of_separation_J_per_m2": 1.81, "shortest_distance_across_A": 2.62, "interface_dipole_eV": 0.28, "alignment": "a broken gap (type III), with the lower conduction edge in InSb and the higher valence edge in HoNiSb"}, "standard_errors": {"valence_offset_eV": 0.2, "conduction_offset_eV": 0.2, "interface_dipole_eV": 0.2}, "definitions": {"valence_offset_eV": "The film's valence edge less the substrate's.", "conduction_offset_eV": "The film's conduction edge less the substrate's.", "work_of_separation_J_per_m2": "The energy to part the interface into two relaxed slabs, with the film still strained.", "shortest_distance_across_A": "The shortest distance between an atom of the substrate and one of the film.", "interface_dipole_eV": "How far joining raises the film's levels against the substrate's, from where a common vacuum level puts them.", "standard_errors": "Rough allowances for tied endings, a field in a slab, charge in r²SCAN's bands or a semimetal's gap on the k-mesh. They aren't statistical, and leave out the method's own error."}, "search": ["the learned potential PET-MAD, with D3's dispersion, relaxed 32 placings, and has a work of separation of 1.76 J/m² for this one", "HoNiSb ends, before relaxing and in one cell of its face, in HoNiSb, HoNiSb at 2.2 Å", "InSb ends, before relaxing and in one cell of its face, in InSb, InSb at 2.3 Å", "the potential has no spin, and was given Y in place of Ho"], "other_endings": [], "bonding": "shortest distance across 2.62 Å (Sb–Ni, the film's atom first); contacts within 1.17 times their covalent radii and 0.7 Å of both atoms' shortest: Sb–Ni 3.6 per nm² at 2.62 Å, In–Sb 3.6 per nm² at 2.91 Å, In–Ho 3.6 per nm² at 3.05 Å, Sb–Ho 7.2 per nm² at 3.14 Å", "structure": {"cell_A": [[4.436, 0.0, 0.0], [0.0, 6.273, 0.0], [0.0, 0.0, 57.6]], "symbols": "Ho Ni Sb Ho Ni Sb Ho Ni Sb Ho Ni Sb Ho Ni Sb Ho Ni Sb Ho Ni Sb Ho Ni Sb Ho Ni Sb Ho Ni Sb In Sb In Sb In Sb In Sb In Sb In Sb In Sb In Sb In Sb In Sb", "substrate_atoms": 30, "positions_from_the_learned_potential_A": [[2.21, 3.19, 6.73], [4.43, 1.5, 6.93], [2.22, 0.06, 6.67], [0.0, 6.27, 8.99], [2.22, 4.68, 8.99], [4.43, 3.15, 8.97], [2.22, 3.14, 11.23], [0.0, 1.57, 11.23], [2.22, 0.0, 11.23], [0.0, 0.0, 13.45], [2.22, 4.7, 13.45], [0.0, 3.14, 13.45], [2.22, 3.14, 15.66], [0.0, 1.57, 15.66], [2.22, 0.0, 15.66], [0.0, 0.0, 17.88], [2.22, 4.7, 17.88], [0.0, 3.14, 17.88], [2.22, 3.14, 20.1], [0.0, 1.57, 20.1], [2.22, 0.0, 20.1], [0.0, 0.0, 22.33], [2.22, 4.7, 22.33], [0.0, 3.14, 22.33], [2.22, 3.13, 24.57], [0.0, 1.57, 24.54], [2.22, 6.26, 24.56], [0.0, 0.05, 26.77], [2.22, 4.71, 26.8], [0.0, 3.24, 26.78], [2.21, 4.33, 50.07], [4.43, 2.91, 50.93], [0.0, 1.76, 48.32], [2.22, 0.08, 48.18], [2.22, 4.82, 45.86], [4.43, 3.16, 45.86], [4.43, 1.68, 43.47], [2.22, 0.03, 43.47], [2.22, 4.82, 41.09], [4.43, 3.16, 41.09], [4.43, 1.68, 38.7], [2.22, 0.03, 38.7], [2.22, 4.82, 36.32], [4.43, 3.16, 36.32], [4.43, 1.68, 33.94], [2.22, 0.03, 33.94], [2.22, 4.9, 31.51], [0.0, 3.24, 31.63], [0.0, 1.78, 29.31], [2.22, 6.15, 28.99]], "relaxed_positions_A": [[2.21, 3.19, 6.73], [4.43, 1.5, 6.93], [2.22, 0.06, 6.67], [0.0, 6.27, 8.99], [2.22, 4.68, 8.99], [4.43, 3.15, 8.97], [2.22, 3.14, 11.23], [0.0, 1.57, 11.23], [2.22, 0.0, 11.23], [0.0, 0.0, 13.45], [2.22, 4.7, 13.45], [0.0, 3.14, 13.45], [2.22, 3.14, 15.66], [0.0, 1.57, 15.66], [2.22, 0.0, 15.66], [0.0, 0.0, 17.88], [2.22, 4.7, 17.88], [0.0, 3.14, 17.88], [2.22, 3.14, 20.1], [0.0, 1.57, 20.1], [2.22, 0.0, 20.1], [0.0, 0.0, 22.31], [2.22, 4.71, 22.32], [0.0, 3.14, 22.32], [2.22, 3.14, 24.54], [0.0, 1.57, 24.53], [2.22, 6.28, 24.53], [0.0, 0.03, 26.72], [2.22, 4.74, 26.71], [0.0, 3.22, 26.74], [2.22, 4.29, 50.03], [4.43, 2.88, 50.89], [0.0, 1.72, 48.28], [2.22, 0.04, 48.15], [2.22, 4.78, 45.82], [4.44, 3.13, 45.82], [4.44, 1.64, 43.44], [2.22, -0.01, 43.44], [2.22, 4.78, 41.05], [4.44, 3.13, 41.05], [4.44, 1.64, 38.67], [2.22, -0.01, 38.67], [2.22, 4.78, 36.29], [4.44, 3.13, 36.29], [4.44, 1.64, 33.9], [2.22, -0.01, 33.9], [2.22, 4.87, 31.45], [0.0, 3.2, 31.58], [0.0, 1.75, 29.24], [2.22, 6.12, 28.93]], "largest_force_eV_per_A": 0.017}, "notes_on_the_results": {"warnings": ["r²SCAN inverts InSb's bands, at least with spin–orbit coupling, so its shifts are those of its p and s levels at Γ, which were told apart once beforehand. Its edges are less sure for that.", "In r²SCAN's narrower gaps the two crystals' bands overlap, so charge that passes between them may make the offsets too small."]}, "run_times": ["structure search with the learned potential PET-MAD and D3 (50 atoms): 147 s on 16 vCPUs (Intel Xeon).", "r²SCAN+rVV10 potentials and edges of a bulk crystal in our DFT code, 2 runs (2 to 3 atoms): 5 to 6 s each on 16 vCPUs (AMD EPYC).", "HSE06 band edges of a bulk crystal in our DFT code (3 atoms): 23 s on 16 vCPUs (AMD EPYC).", "HSE06 band edges of a bulk crystal in our DFT code (2 atoms): 6 s on 16 vCPUs (AMD EPYC).", "r²SCAN+rVV10 relaxation of a slab in our DFT code, 3 runs (20 to 50 atoms): 59 to 320 s each on 16 vCPUs (Intel Xeon).", "r²SCAN+rVV10 single point of a slab in our DFT code, 3 runs (20 to 50 atoms): 12 to 167 s each on 16 vCPUs (AMD EPYC, Intel Xeon)."]}